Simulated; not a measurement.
{"formula": "Ti5GaGe3", "space_group": "P6_3/mcm", "property": "orbital make-up of the electronic states", "method": {"name": "r²SCAN, with Löwdin's projections of the states", "program": "our DFT code", "known_error": "In our tests on 61 crystals, our DFT code and VASP agreed within 0.05 eV on a centre and 1 point on a share nine times in ten, but another choice of orbitals often changes a share by 10 to 60% of itself, and typically moves a centre by 0.1 eV, or by 0.3 for an early metal's d and 0.7 for a metal's p."}, "notes": ["Our DFT code projects the states on free atoms' orbitals, made orthogonal by Löwdin's method, and our own script averages over energy, so counts and shares are approximate.", "A shell's centre is the mean energy of the middle 80% of its filled states, over all its element's atoms, and its marks are the means around their 10% and 90% points. Its count includes its share of the bonds, so a formally empty shell has one too.", "Energies are from the Fermi level, and states are counted down to −17 eV. A shell may have gaps between its marks, so its centre is a mean and needn't be a level. Weight in a distant band can pull a mark far out, and the centre too.", "Densities of states are of both spins, and are converged to about 5%, except beside narrow peaks and in dips. Those at the Fermi level are averaged over about 0.1 eV, so beside a steep edge they take in its tail.", "The rest of the states lies in shells that aren't named, such as most elements' outer s, or in no orbital, as between the atoms. Most metals' empty p shells aren't projected on, so their neighbours' counts and shares take in part of that weight."], "caution": "The crystal's structure or ground state is in some doubt; see the notes after the results.", "values": {"filled_shells": {"Ti 3d": {"electrons_per_atom": 3.0, "centre_eV": -1.56, "lower_mark_eV": -4.9, "upper_mark_eV": -0.3}, "Ge 4s": {"electrons_per_atom": 1.4, "centre_eV": -8.94, "lower_mark_eV": -10.3, "upper_mark_eV": -5.8}, "Ge 4p": {"electrons_per_atom": 3.1, "centre_eV": -2.99, "lower_mark_eV": -5.4, "upper_mark_eV": -1.2}, "Ga 4s": {"electrons_per_atom": 1.1, "centre_eV": -6.88, "lower_mark_eV": -9.8, "upper_mark_eV": -3.1}, "Ga 4p": {"electrons_per_atom": 2.3, "centre_eV": -3.51, "lower_mark_eV": -8.7, "upper_mark_eV": -0.6}}, "states_at_the_fermi_level_per_eV_per_atom": 0.6, "mean_states_per_eV_per_atom_in_ranges_from_the_fermi_level": {"−1.5 to 0 eV": 0.76, "−0.3 to 0 eV": 0.78, "0 to 0.3 eV": 0.55, "0 to 1.5 eV": 0.62}, "shares_at_the_fermi_level_percent": {"Ti 3d": 84, "Ge 4p": 6, "Ga 4p": 5, "the rest": 5}, "states_at_the_fermi_level_per_eV_per_atom_of_its_element": {"Ti 3d": 0.91, "Ge 4s": 0.009, "Ge 4p": 0.1, "Ga 4s": 0.009, "Ga 4p": 0.28}}, "structure": {"cell": {"a": 7.796, "c": 5.337}, "sites": [["Ti", "4d", "1/3", "2/3", 0], ["Ti", "6g", 0.277, 0, 0.25], ["Ge", "6g", 0.6141, 0, 0.25], ["Ga", "2b", 0, 0, 0]], "relaxed_in": "r²SCAN", "starting_structure": "a guess, made by putting other elements into a known structure and scaling its cell"}, "ground_state": {"method": "r²SCAN", "program": "our DFT code", "energy_above_hull_meV_per_atom": 18, "magnetic_order": "antiferromagnetic", "kind_of_order_is_decided_in_this_method": false}, "notes_on_the_results": {"notes": ["Within 1.5 eV of the Fermi level the density of states, per eV and atom and averaged over about 0.1 eV, is highest (1.18) at the upper end of that range. Within 1.5 eV of the Fermi level it is lowest (0.39) at +0.50 eV.", "The remaining notes are on the crystal's structure and ground state.", "The magnetic order is undecided, since the lowest states are too close to rank with confidence. Only some starts reach its moments, and DFT often gives such a metal moments that the real one lacks, so this one's may not be real."]}, "run_times": {"this_property": ["Our DFT code, r²SCAN single point with density of states (36 atoms, 144 k-points, 600-point k-mesh for the density of states, spin-polarised): 2.8 min on 16 vCPUs (AMD EPYC)."]}}